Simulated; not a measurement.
{"formula": "Cs2Ce4Cu4S9", "space_group": "C2/m", "property": "Bader charges", "method": {"name": "r²SCAN, with Bader's analysis of the density", "program": "our DFT code", "known_error": "In our tests on over 100 crystals, our DFT code's and VASP's mean charges of an element differed by 0.01 e in the median, and by about 0.3 e at most, in perchlorates, where our DFT code's match a calculation with all the electrons."}, "notes": ["Sites are numbered by element in the order of the structure's list, and are given only where an element's atoms differ by 0.05 e or more.", "A Bader charge is not an oxidation state: in a salt it's usually smaller, and in an alloy it also counts how the atoms share the space.", "Our own script averages the atoms' charges, and gives any maximum of the density on a bond between two like atoms of a non-metal or metalloid to those atoms.", "Electrons between the atoms, as in an electride, count as an atom's unless the density has a maximum there.", "The remaining notes are on the crystal's structure and ground state.", "r²SCAN leaves the 4f electron of trivalent Ce at the Fermi level, which can make an insulator a metal. A partly filled 4f shell has several states in r²SCAN, and a calculation can end in one that is up to 0.1 eV per atom above the lowest.", "r²SCAN can give a metal moments that are too large, or that the real one lacks, and can choose the wrong order."], "caution": "The crystal's structure or ground state is in some doubt; see the notes after the results.", "structure": {"cell": {"a": 14.3, "b": 4.082, "c": 16.884, "beta": 107.07}, "sites": [["Cs", "4i", 0.0301, 0, 0.7631], ["Ce", "4i", 0.228, 0, 0.6016], ["Ce", "4i", 0.3481, 0, 0.9485], ["Cu", "4i", 0.2275, 0, 0.2071], ["Cu", "4i", 0.4288, 0, 0.5362], ["S", "2a", 0, 0, 0], ["S", "4i", 0.1404, 0, 0.4289], ["S", "4i", 0.2944, 0, 0.0982], ["S", "4i", 0.3322, 0, 0.7751], ["S", "4i", 0.4033, 0, 0.3898]], "relaxed_in": "r²SCAN", "starting_structure": "a guess, made by putting other elements into a known structure and scaling its cell"}, "values": {"mean_charges_e": {"Cs": 0.8, "Ce": 1.84, "Cu": 0.45, "S": -1.19}, "charges_of_unlike_sites_e": {"Cu1": 0.41, "Cu2": 0.48, "S1": -1.35, "S2": -1.19, "S3": -1.22, "S4": -1.14, "S5": -1.15}, "mean_basin_volumes_Å3": {"Cs": 35.2, "Ce": 20.2, "Cu": 14.9, "S": 28.9}}, "ground_state": {"method": "r²SCAN", "program": "our DFT code", "energy_above_hull_meV_per_atom": 35, "magnetic_order": "ferromagnetic", "kind_of_order_is_decided_in_this_method": false}, "notes_on_the_results": {"notes": ["The remaining notes are on the crystal's structure and ground state.", "The magnetic order is undecided, since the lowest states are too close to rank with confidence.", "The ground state's bands, in r²SCAN, touch or overlap only slightly, and that functional can close a real gap."]}, "run_times": {"this_property": ["Our DFT code, r²SCAN single point with Bader charges (19 atoms, 288 k-points, spin-polarised): 11 min on 32 vCPUs (Intel Xeon)."]}}